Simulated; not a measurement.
{"material": "P6₃/mmc TlInS₂(0001) on Immm Sr₂PdO₃(101)", "family": "junctions of semiconductors and insulators", "design": {"substrate": "Sr2PdO3", "film": "TlInS2", "fit": 1}, "method": "One abrupt interface between two stoichiometric slabs in vacuum, at 0 K, with the film strained to the substrate. Indices are on the axes of each space group's standard setting. Each crystal was relaxed beforehand in r²SCAN+rVV10 in VASP. The learned potential PET-MAD ranked its faces and endings, and with D3 chose the arrangement, and but for magnetic metals and some other magnets set the film's thinning and inner displacements and each slab's far face, which DFT holds as they are. r²SCAN+rVV10 in our DFT code (PAW, 480 eV, dipole correction) relaxed up to 6 Å on each side of the interface, and the same atoms of each slab alone, for up to three pairs of endings. The values are those of the pair with the highest work of separation less the cost of its two cuts, which is the potential's less what the bare slabs gain in DFT. Band edges are those of the unstrained bulk crystals in HSE06, plus any spin–orbit shift from r²SCAN in VASP, lined up by the atoms' potentials in each slab's middle, and followed to the interface along any field there.", "check_against_measurements": {"summary": "The valence offsets were compared with published measurements on 103 pairs, whatever face was measured, and the conduction offsets on 40, many of them derived from measured gaps. They were 0.91 and 0.93 eV off (root mean square). Half of the valence offsets were within 0.38 eV, but 19 missed by over 1 eV, and the worst by 3.9 eV. Sorted afterwards, those with a face that is said to be made neutral by a partly filled plane, or with a warning of a field, did no better than predicting no change, and those with a gap of over 6 eV were about 1.2 eV off. The work and the dipole are unchecked. About a fifth of the library was added after this comparison: most of its magnets, ordered alloys and semimetals, every crystal of over 24 atoms, and those with Pr, Nd or a noble gas.", "properties": {"valence offset": {"bar": "missed, with a mean error in a change of 0.92 eV, against a bar of 0.35 and 1.76 for predicting no change", "least_change_taken_as_resolved": "0.95 eV"}, "conduction offset": {"bar": "missed, with a mean error in a change of 0.70 eV, against a bar of 0.35 and 1.42 for predicting no change", "least_change_taken_as_resolved": "0.95 eV"}}}, "known_limit": "Our DFT code often warns that a k-mesh, which is shifted off Γ, lacks the crystal's symmetry. For 107 bulk crystals with that warning, the HSE06 gaps were within 0.1 eV of VASP's. Its effect on the slabs is untested.", "warnings": ["Spin–orbit coupling may close or invert TlInS₂'s gap, which these edges don't allow for, so they may be out by a few tenths of an eV.", "Nothing tests how far the two crystals would react in time, or whether this interface could be grown. Other faces, endings or oxygen contents can give very different values."], "caution": "Some of these results are doubtful; see the notes after them.", "substrate": {"formula": "Sr2PdO3", "space_group": "Immm", "lattice_lengths_A": [3.518, 3.992, 12.779], "face": "(101)", "cells_in_the_ending": 1, "outer_planes_before_relaxing": "Sr, O at 0.7 Å, PdO at 1.2 Å, O at 1.7 Å", "on_the_relaxed_bare_face": "each element's outermost atom lies at a depth of 0.0 Å for Sr, 0.6 Å for O and 0.9 Å for Pd", "hse06_gap_eV": 2.03, "r2scan_rvv10_gap_without_spin_orbit_coupling_eV": 0.57, "spin_orbit_coupling_included": true, "bare_ionisation_energy_eV": 3.27, "bare_electron_affinity_eV": 1.24}, "film": {"formula": "TlInS2", "space_group": "P6_3/mmc", "lattice_lengths_A": [3.842, 3.842, 14.867], "face": "(0001)", "cells_in_the_ending": 2, "outer_planes_before_relaxing": "Tl, S₂ at 2.3 Å", "on_the_relaxed_bare_face": "each element's outermost atom lies at a depth of 0.0 Å for Tl, 1.9 Å for S and 3.3 Å for In", "note": "The lattice lengths are the unstrained crystal's, and the bare levels the strained film's.", "hse06_gap_eV": 0.78, "r2scan_rvv10_gap_without_spin_orbit_coupling_eV": 0.55, "spin_orbit_coupling_included": true, "bare_ionisation_energy_eV": 4.35, "bare_electron_affinity_eV": 3.57}, "fit": "4 cells of TlInS₂(0001) on 2 of Sr₂PdO₃(101), with [2-1-10] along [010], in 52.9 Å² and 132 atoms; the film is strained by +3.9% and −0.4% in the plane and −1.2% along its normal", "values": {"valence_offset_eV": 0.83, "conduction_offset_eV": -0.42, "work_of_separation_J_per_m2": 0.93, "shortest_distance_across_A": 2.61, "interface_dipole_eV": 1.91, "alignment": "straddling (type I), with the lower conduction edge in TlInS₂ and the higher valence edge in TlInS₂"}, "standard_errors": {}, "definitions": {"valence_offset_eV": "The film's valence edge less the substrate's.", "conduction_offset_eV": "The film's conduction edge less the substrate's.", "work_of_separation_J_per_m2": "The energy to part the interface into two relaxed slabs, with the film still strained.", "shortest_distance_across_A": "The shortest distance between an atom of the substrate and one of the film.", "interface_dipole_eV": "How far joining raises the film's levels against the substrate's, from where a common vacuum level puts them."}, "search": ["the learned potential PET-MAD, with D3's dispersion, relaxed 32 placings, and has a work of separation of 1.00 J/m² for this one", "Sr₂PdO₃ ends, before relaxing and in one cell of its face, in Sr, O at 0.7 Å, PdO at 1.2 Å, O at 1.7 Å", "TlInS₂(0001) is made neutral by a partly filled outer plane, and ends, before relaxing and in 2 cells of its face, in Tl, S₂ at 2.3 Å"], "other_endings": [], "bonding": "shortest distance across 2.61 Å (Tl–O, the film's atom first); contacts within 1.17 times their covalent radii and 0.7 Å of both atoms' shortest: Tl–Pd 3.8 per nm² at 2.98 Å, S–Sr 7.6 per nm² at 3.34–3.45 Å", "structure": {"cell_A": [[3.992, 0.0, 0.0], [0.0, 13.255, 0.0], [0.0, 0.0, 60.48]], "symbols": "Sr O Pd O O Sr Sr O Pd O O Sr Sr O Pd O O Sr Sr O Pd O O Sr Sr O Pd O O Sr Sr O Pd O O Sr Sr O Pd O O Sr Sr O Pd O O Sr Sr O Pd O O Sr Sr O Pd O O Sr Sr O Pd O O Sr Sr O Pd O O Sr Sr O Pd O O Sr Sr O Pd O O Sr Tl S S In In S S Tl Tl S S In In S S Tl Tl S S In In S S Tl Tl S S In In S S Tl Tl S S In In S S Tl Tl S S In In S S Tl", "substrate_atoms": 84, "positions_from_the_learned_potential_A": [[0.0, 1.31, 7.76], [0.01, 3.56, 8.38], [0.0, 5.55, 8.65], [2.0, 5.75, 8.86], [2.0, 1.0, 9.11], [2.0, 3.42, 9.9], [0.0, 0.32, 11.0], [0.0, 2.68, 11.67], [0.0, 4.64, 12.23], [2.0, 4.73, 12.1], [2.0, 0.02, 12.7], [2.0, 2.39, 13.35], [2.0, 6.01, 14.35], [3.99, 1.76, 15.0], [3.99, 3.74, 15.54], [2.0, 3.74, 15.54], [3.99, 5.71, 16.09], [2.0, 1.46, 16.74], [2.0, 5.08, 17.74], [3.99, 0.83, 18.39], [3.99, 2.8, 18.94], [2.0, 2.8, 18.94], [3.99, 4.78, 19.48], [2.0, 0.52, 20.13], [2.0, 4.15, 21.13], [2.0, 6.52, 21.78], [3.99, 1.87, 22.33], [2.0, 1.87, 22.33], [3.99, 3.84, 22.87], [3.99, 6.22, 23.53], [2.0, 3.21, 24.52], [1.99, 5.58, 25.26], [0.0, 0.96, 25.75], [2.0, 0.89, 25.68], [0.0, 2.94, 26.22], [3.98, 5.29, 26.89], [2.02, 2.3, 27.93], [1.99, 4.66, 28.87], [0.03, 0.08, 29.19], [2.01, 13.17, 28.98], [0.05, 2.11, 29.42], [0.03, 4.38, 30.36], [2.0, 7.93, 7.76], [2.0, 10.19, 8.38], [2.0, 12.18, 8.65], [0.0, 12.38, 8.86], [0.0, 7.63, 9.11], [0.0, 10.05, 9.9], [2.0, 6.95, 11.0], [2.0, 9.31, 11.67], [2.0, 11.26, 12.23], [0.0, 11.35, 12.1], [3.99, 6.65, 12.7], [3.99, 9.02, 13.35], [0.0, 12.64, 14.35], [2.0, 8.39, 15.0], [2.0, 10.36, 15.54], [3.99, 10.36, 15.54], [2.0, 12.34, 16.09], [3.99, 8.08, 16.74], [0.0, 11.71, 17.74], [2.0, 7.45, 18.39], [2.0, 9.43, 18.94], [3.99, 9.43, 18.94], [2.0, 11.4, 19.48], [3.99, 7.15, 20.13], [0.0, 10.77, 21.13], [3.99, 13.15, 21.78], [2.0, 8.5, 22.33], [3.99, 8.5, 22.33], [2.0, 10.47, 22.87], [2.0, 12.84, 23.53], [0.0, 9.84, 24.52], [0.0, 12.22, 25.24], [1.99, 7.57, 25.79], [3.98, 7.55, 25.63], [1.98, 9.56, 26.24], [2.0, 11.92, 26.9], [3.95, 8.93, 27.93], [3.98, 11.29, 28.87], [1.95, 6.7, 29.18], [3.96, 6.55, 28.97], [1.93, 8.74, 29.43], [1.95, 11.01, 30.37], [0.99, 2.59, 52.72], [0.98, 4.79, 50.75], [2.98, 1.51, 50.78], [0.98, 6.98, 49.33], [2.98, 3.71, 49.36], [2.98, 5.91, 47.93], [0.98, 2.55, 47.93], [0.98, 4.82, 45.68], [2.98, 1.5, 45.68], [2.98, 5.9, 43.43], [0.98, 2.58, 43.43], [0.98, 7.01, 42.01], [2.98, 3.69, 42.01], [0.99, 4.81, 40.59], [2.98, 1.49, 40.59], [2.98, 5.88, 38.34], [0.98, 2.57, 38.34], [0.97, 4.85, 36.12], [2.88, 1.45, 36.06], [1.04, 7.01, 34.61], [2.86, 3.71, 34.73], [2.95, 5.82, 33.2], [0.74, 2.69, 33.3], [2.44, 1.37, 31.32], [0.99, 9.22, 52.72], [0.98, 11.42, 50.75], [2.98, 8.14, 50.78], [0.98, 0.35, 49.33], [2.98, 10.34, 49.36], [2.98, 12.53, 47.93], [0.98, 9.18, 47.93], [0.98, 11.44, 45.68], [2.98, 8.13, 45.68], [2.98, 12.52, 43.43], [0.98, 9.21, 43.43], [0.98, 0.38, 42.01], [2.98, 10.32, 42.01], [0.99, 11.43, 40.59], [2.98, 8.12, 40.59], [2.98, 12.51, 38.34], [0.98, 9.2, 38.34], [1.0, 11.48, 36.11], [3.08, 8.08, 36.06], [0.92, 0.39, 34.61], [3.11, 10.33, 34.73], [3.0, 12.44, 33.2], [1.22, 9.32, 33.3], [3.54, 7.98, 31.31]], "relaxed_positions_A": [[0.0, 1.31, 7.76], [0.01, 3.56, 8.38], [0.0, 5.55, 8.65], [2.0, 5.75, 8.86], [2.0, 1.0, 9.11], [2.0, 3.42, 9.9], [0.0, 0.32, 11.0], [0.0, 2.68, 11.67], [0.0, 4.64, 12.23], [2.0, 4.73, 12.1], [2.0, 0.02, 12.7], [2.0, 2.39, 13.35], [2.0, 6.01, 14.35], [3.99, 1.76, 15.0], [3.99, 3.74, 15.54], [2.0, 3.74, 15.54], [3.99, 5.71, 16.09], [2.0, 1.46, 16.74], [2.0, 5.08, 17.74], [3.99, 0.83, 18.39], [3.99, 2.8, 18.94], [2.0, 2.8, 18.94], [3.99, 4.78, 19.48], [2.0, 0.52, 20.13], [2.0, 4.15, 21.13], [2.0, 6.52, 21.78], [3.99, 1.87, 22.33], [2.0, 1.87, 22.33], [3.99, 3.84, 22.87], [3.99, 6.22, 23.53], [2.0, 3.21, 24.52], [1.99, 5.58, 25.25], [0.0, 0.93, 25.78], [2.0, 0.95, 25.63], [0.01, 2.92, 26.23], [3.98, 5.27, 26.9], [2.02, 2.3, 27.94], [1.99, 4.65, 28.86], [0.03, 0.07, 29.17], [2.02, 13.18, 28.95], [0.06, 2.12, 29.42], [0.03, 4.38, 30.37], [2.0, 7.93, 7.76], [2.0, 10.19, 8.38], [2.0, 12.18, 8.65], [0.0, 12.38, 8.86], [0.0, 7.63, 9.11], [0.0, 10.05, 9.9], [2.0, 6.95, 11.0], [2.0, 9.31, 11.67], [2.0, 11.26, 12.23], [0.0, 11.35, 12.1], [3.99, 6.65, 12.7], [3.99, 9.02, 13.35], [0.0, 12.64, 14.35], [2.0, 8.39, 15.0], [2.0, 10.36, 15.54], [3.99, 10.36, 15.54], [2.0, 12.34, 16.09], [3.99, 8.08, 16.74], [0.0, 11.71, 17.74], [2.0, 7.45, 18.39], [2.0, 9.43, 18.94], [3.99, 9.43, 18.94], [2.0, 11.4, 19.48], [3.99, 7.15, 20.13], [0.0, 10.77, 21.13], [3.99, 13.15, 21.78], [2.0, 8.5, 22.33], [3.99, 8.5, 22.33], [2.0, 10.47, 22.87], [2.0, 12.84, 23.53], [0.0, 9.84, 24.52], [0.0, 12.2, 25.25], [1.99, 7.56, 25.78], [3.98, 7.57, 25.63], [1.98, 9.56, 26.23], [2.0, 11.9, 26.9], [3.96, 8.93, 27.94], [3.98, 11.28, 28.86], [1.95, 6.7, 29.17], [3.96, 6.55, 28.94], [1.93, 8.74, 29.42], [1.95, 11.01, 30.37], [0.99, 2.59, 52.73], [0.98, 4.79, 50.75], [2.98, 1.51, 50.79], [0.98, 6.98, 49.34], [2.98, 3.71, 49.37], [2.98, 5.91, 47.93], [0.98, 2.55, 47.94], [0.98, 4.82, 45.69], [2.98, 1.5, 45.69], [2.98, 5.9, 43.44], [0.98, 2.58, 43.44], [0.98, 7.01, 42.02], [2.98, 3.69, 42.02], [0.98, 4.81, 40.59], [2.98, 1.49, 40.59], [2.98, 5.89, 38.35], [0.98, 2.57, 38.35], [0.96, 4.86, 36.13], [2.89, 1.45, 36.06], [1.04, 7.02, 34.62], [2.85, 3.72, 34.74], [2.95, 5.83, 33.19], [0.74, 2.71, 33.3], [2.43, 1.38, 31.33], [0.99, 9.22, 52.73], [0.98, 11.42, 50.75], [2.98, 8.14, 50.79], [0.98, 0.35, 49.34], [2.98, 10.34, 49.37], [2.98, 12.53, 47.93], [0.98, 9.18, 47.94], [0.98, 11.44, 45.69], [2.98, 8.13, 45.69], [2.98, 12.52, 43.44], [0.98, 9.21, 43.44], [0.98, 0.38, 42.02], [2.98, 10.32, 42.02], [0.98, 11.43, 40.59], [2.98, 8.12, 40.59], [2.98, 12.51, 38.35], [0.98, 9.2, 38.35], [1.01, 11.49, 36.13], [3.08, 8.08, 36.06], [0.93, 0.39, 34.62], [3.11, 10.35, 34.74], [3.01, 12.46, 33.19], [1.23, 9.33, 33.3], [3.55, 8.0, 31.32]], "largest_force_eV_per_A": 0.076}, "notes_on_the_results": {"warnings": ["TlInS₂'s bare levels, and so the dipole, are those of its partly filled plane, and may be far from a real surface's. So may the line-up, where the crystals hardly bond."]}, "run_times": ["structure search with the learned potential PET-MAD and D3 (132 atoms): 233 s on 16 vCPUs (AMD EPYC).", "r²SCAN+rVV10 potentials and edges of a bulk crystal in our DFT code, 2 runs (6 to 8 atoms): 5 s each on 16 vCPUs (AMD EPYC).", "HSE06 band edges of a bulk crystal in our DFT code, 2 runs (6 to 8 atoms): 12 s each on 16 vCPUs (AMD EPYC).", "r²SCAN+rVV10 relaxation of a slab in our DFT code, 3 runs (48 to 132 atoms): 50 to 304 s each on 16 vCPUs (AMD EPYC, Intel Xeon).", "r²SCAN+rVV10 single point of a slab in our DFT code, 3 runs (48 to 132 atoms): 30 to 296 s each on 16 vCPUs (AMD EPYC)."]}